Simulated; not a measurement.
{"property": "how strain changes a point defect's energies", "host": "SiGe ordered as zinc blende", "formula": "SiGe", "defect": "an interstitial F", "symbol": "F_i", "method": "Plane-wave PAW DFT, in a supercell of 256 sites with one k-point away from Γ, Gaussian smearing of 0.01 eV and no symmetry, at 0 K and without vibrations, dispersion or spin–orbit coupling. Each charge starts from its own lowest site, structure and spin, which a search of many sites, rebonded shapes and random moves had found in r²SCAN and HSE06, without strain and with an older build. HSE06 relaxed the atoms to 0.005 eV/Å without strain, and to 0.01 at each strain of the series. DD-r²SCAN and r²SCAN each moved the atoms again, without strain. Each method has its own lattice and elastic constants, and its cutoff's middle is 510 eV in HSE06, 570 eV in DD-r²SCAN and 570 eV in r²SCAN. DD-r²SCAN is a dielectric-dependent global hybrid on r²SCAN, whose 7.7% of exact exchange is the inverse of r²SCAN's optical permittivity. G₀W₀ gives only the slope of the host's gap, on r²SCAN's orbitals and lattice and among 6×6×6 k-points. Each relaxed cell was searched for lower electronic states. A strained one starts from the unstrained structure and magnetic order, so another form may come lower under strain. Dipoles come from the stress less the perfect supercell's, averaged over the defect's own symmetry. Charged formation energies have Kumagai and Oba's correction, with r²SCAN's static permittivity and its slope in the strain. Their dipoles take the band edge's own slope, in place of the program's estimated offset.", "known_error": "Against measurements, and as a share of their mean size, HSE06 missed the volumes of 12 dopants in Si, Ge, GaAs and diamond by 20% on average, the pressure shifts of 16 levels in Si, Ge, GaAs and InP by 19%, and the traceless dipoles of 6 defects in Si and diamond by 26%, with every clear sign right. Most of those levels' shifts are largely the band's own. No other host was checked, and so no oxide or nitride.", "definitions": "Strain and stress are positive in tension. The conventional cell's a lies along x and its b in the plane of x and y, and tensors are listed as xx, yy, zz, yz, xz and xy. The elastic dipole is minus the formation energy's slope in the strain, with the atoms' chemical potentials fixed. The relaxation volume is that energy's slope in the pressure, where 1 Å³ is 6.24 meV/GPa. It's the crystal's change of volume at a fixed number of sites. An atom's listed neighbours are only its nearest, and may leave out bonds that are over about a tenth longer. A charged defect's values depend on where its electrons go, and have the Fermi level tied to the valence band's top unless they name the conduction band. Where a strain splits either edge, dipoles and slopes take its mean, while the series takes the highest valence state and the lowest conduction one. Under biaxial strain the crystal is a film on the named plane with a free face, and under uniaxial stress a bar along the named direction with free sides, both by linear elasticity. Slopes are for the printed orientation under each equivalent plane or direction. The series takes at each sign the one that lowers the energy most, as if the defect could turn. Each charge is oriented and turned by itself, so the difference of two charges' printed slopes needn't be a level's.", "notes": ["At the charge +1: The search met a lower arrangement of the same atoms, as another defect or with the host rebuilt, so this one is only metastable."], "host_crystal": {"space_group": "F-43m", "a_b_c_Å": {"HSE06": [5.551, 5.551, 5.551], "DD-r²SCAN": [5.538, 5.538, 5.538], "r²SCAN": [5.547, 5.547, 5.547]}, "volume_per_atom_Å3": {"HSE06": 21.38, "DD-r²SCAN": 21.24, "r²SCAN": 21.33}, "bulk_modulus_GPa": {"HSE06": 85, "DD-r²SCAN": 87, "r²SCAN": 84}, "elastic_constants_in_HSE06_GPa": {"C11": 150, "C12": 53, "C44": 76}, "band_gap_eV": {"HSE06": 1.1, "DD-r²SCAN": 1.08, "r²SCAN": 0.77}, "gap_under_pressure_meV_per_GPa": {"HSE06": -17.4, "DD-r²SCAN": -16.5, "r²SCAN": -17.6, "G₀W₀": -11.4}, "dipole_to_add_per_unit_charge_for_the_conduction_band_in_HSE06_eV": [-1.5, -1.5, -1.5, 0.0, 0.0, 0.0]}, "states": [{"charge": 1, "net_spin_μB": 0, "structure_in_HSE06": {"point_group_within_0.04_Å": "3m", "in_words": "One F lies between the sites, with 1 Si at 1.68 Å and 1 Ge at 1.97 Å. The host's other largest moves are Ge by 0.72 Å and Si by 0.53 Å.", "nearest_atoms_Å": ["F 0.00 0.00 0.00", "Si 0.97 -0.97 0.97", "Ge -1.14 1.14 -1.14"]}, "Bader_charges_and_volumes_in_HSE06": "F -0.92 e and 13.9 Å³; the perfect host's Ge -0.29 e and 23.2 Å³; the perfect host's Si +0.29 e and 19.5 Å³", "elastic_dipole_eV": {"HSE06": [8.6, 8.6, 8.6, -4.3, 4.3, -4.3], "DD-r²SCAN": [8.7, 8.7, 8.7, -4.4, 4.4, -4.4], "r²SCAN": [8.3, 8.6, 8.6, -4.4, 4.1, -4.1]}, "relaxation_volume_Å3": {"HSE06": 16.2, "DD-r²SCAN": 16.0, "r²SCAN": 16.1}, "relaxation_volume_with_the_Fermi_level_at_the_conduction_band_Å3": {"HSE06": 13.4, "DD-r²SCAN": 13.4, "r²SCAN": 13.3}, "slopes_of_the_formation_energy": {"meV_per_%_of_biaxial_strain": {"(0 0 1), (0 1 0), (1 0 0)": {"HSE06": -111, "DD-r²SCAN": -112, "r²SCAN": -110}}, "meV_per_%_of_strain_under_uniaxial_stress": {"[1 1 0], [1 0 -1], [0 1 1]": {"HSE06": -9, "DD-r²SCAN": -9, "r²SCAN": -10}, "[1 -1 0], [0 1 -1], [1 0 1]": {"HSE06": -98, "DD-r²SCAN": -99, "r²SCAN": -96}}}}, {"charge": -1, "net_spin_μB": 0, "structure_in_HSE06": {"point_group_within_0.04_Å": "3m", "in_words": "One F lies between the sites, with 1 Si at 1.84 Å.", "nearest_atoms_Å": ["F 0.00 0.00 0.00", "Si 1.06 1.06 1.06"]}, "Bader_charges_and_volumes_in_HSE06": "F -0.94 e and 10.8 Å³", "elastic_dipole_eV": {"HSE06": [3.2, 3.2, 3.2, -0.9, -0.9, -0.9], "DD-r²SCAN": [3.4, 3.4, 3.4, -0.9, -0.9, -0.9], "r²SCAN": [3.4, 3.4, 3.4, -0.9, -0.9, -0.9]}, "relaxation_volume_Å3": {"HSE06": 6.1, "DD-r²SCAN": 6.3, "r²SCAN": 6.4}, "relaxation_volume_with_the_Fermi_level_at_the_conduction_band_Å3": {"HSE06": 8.9, "DD-r²SCAN": 9.0, "r²SCAN": 9.2}, "slopes_of_the_formation_energy": {"meV_per_%_of_biaxial_strain": {"(0 0 1), (0 1 0), (1 0 0)": {"HSE06": -42, "DD-r²SCAN": -45, "r²SCAN": -44}}, "meV_per_%_of_strain_under_uniaxial_stress": {"[1 1 0], [0 1 1], [1 0 1]": {"HSE06": -11, "DD-r²SCAN": -12, "r²SCAN": -12}, "[1 -1 0], [1 0 -1], [0 1 -1]": {"HSE06": -29, "DD-r²SCAN": -31, "r²SCAN": -30}}}}], "levels": [{"transition": "(+1/-1)", "above_the_valence_band_eV": {"HSE06": 0.39, "DD-r²SCAN": 0.32, "r²SCAN": 0.15}, "growth_of_its_distance_from_the_valence_band_meV_per_GPa": {"HSE06": -32, "DD-r²SCAN": -30, "r²SCAN": -30}, "growth_of_its_distance_from_the_conduction_band_meV_per_GPa": {"HSE06": 14, "DD-r²SCAN": 14, "r²SCAN": 13}}], "agreement_of_the_methods": "Each of the defect's volumes and slopes has 3 methods. Of the 12 that aren't close to zero, they agree on every sign, and their range is a median 4% of the largest size. They agree on the order of the charges' volumes.", "series_in_HSE06": {"hydrostatic_pressure": {"volume_change_%": [-1.5, 0.0, 1.5], "pressure_GPa": [1.32, 0.0, -1.23], "band_gap_eV": [1.074, 1.096, 1.118], "charge_+1": {"change_in_formation_energy_meV": [132, 0, -127], "the_same_at_the_conduction_band_meV": [109, 0, -105], "mean_distance_from_F_to_its_1_nearest_Si_Å": [1.678, 1.681, 1.684]}, "charge_-1": {"change_in_formation_energy_meV": [49, 0, -49], "mean_distance_from_F_to_its_1_nearest_Si_Å": [1.853, 1.844, 1.834]}, "(+1/-1)_above_the_valence_band_eV": [0.353, 0.394, 0.433]}, "biaxial_strain_on_(0 0 1)_unless_another_is_named": {"strain_%": [-2.0, -1.0, 0.0, 1.0, 2.0], "stress_GPa": [-3.53, -1.71, 0.0, 1.6, 3.09], "volume_change_per_unit_strain": 1.29, "band_gap_eV": [0.855, 0.978, 1.096, 0.923, 0.756], "rise_of_the_valence_top_beyond_its_mean_slope_meV": [99, 47, 0, 88, 174], "what_spin–orbit_coupling_would_add_to_that_rise_meV": [1, 0, 0, -29, -41], "charge_+1": {"change_in_formation_energy_meV": [315, 157, 0, -24, -51], "the_same_at_the_conduction_band_meV": [73, 38, 0, -197, -391], "mean_distance_from_F_to_its_1_nearest_Si_Å": [1.679, 1.681, 1.681, 1.684, 1.686]}, "charge_-1": {"change_in_formation_energy_meV": [-10, -4, 0, -129, -254], "mean_distance_from_F_to_its_1_nearest_Si_Å": [1.859, 1.852, 1.844, 1.836, 1.828]}, "(+1/-1)_above_the_valence_band_eV": [0.231, 0.313, 0.394, 0.341, 0.292]}, "uniaxial_stress_along_[1 1 0]_unless_another_is_named": {"strain_%": [-1.0, 0.0, 1.0], "stress_GPa": [-1.62, 0.0, 1.55], "volume_change_per_unit_strain": 0.62, "band_gap_eV": [0.99, 1.096, 1.006], "rise_of_the_valence_top_beyond_its_mean_slope_meV": [71, 0, 42], "what_spin–orbit_coupling_would_add_to_that_rise_meV": [-25, 0, -8], "charge_+1": {"direction": ["[1 1 0]", null, "[1 -1 0]"], "change_in_formation_energy_meV": [80, 0, -57], "the_same_at_the_conduction_band_meV": [-26, 0, -148], "mean_distance_from_F_to_its_1_nearest_Si_Å": [1.682, 1.681, 1.684]}, "charge_-1": {"direction": ["[1 1 0]", null, "[1 -1 0]"], "change_in_formation_energy_meV": [-61, 0, -72], "mean_distance_from_F_to_its_1_nearest_Si_Å": [1.838, 1.844, 1.837]}, "(+1/-1)_above_the_valence_band_eV": [0.323, 0.394, 0.387]}}, "run_times": ["HSE06 relaxation and search for lower states of the perfect supercell, in the DFT code (256 atoms): 78 s on one H200.", "HSE06 relaxation and search for lower states, in the DFT code, 2 runs (257 atoms): 83 to 96 s each on one H200.", "HSE06 relaxations and searches for lower states under strain of the perfect supercell, in the DFT code, 2 runs (256 atoms): 139 to 271 s each on one H200.", "HSE06 relaxations and searches for lower states under strain of the perfect supercell, in the DFT code, 2 runs (256 atoms): 153 to 154 s each on one H100.", "HSE06 relaxations and searches for lower states under strain, in the DFT code, 2 runs (257 atoms): 641 to 644 s each on one H200.", "DD-r²SCAN relaxation and search for lower states of the perfect supercell, in the DFT code (256 atoms): 102 s on one H200.", "DD-r²SCAN relaxation and search for lower states, in the DFT code, 2 runs (257 atoms): 107 to 112 s each on one H200.", "r²SCAN relaxation and search for lower states of the perfect supercell, in the DFT code (256 atoms): 176 s on 32 vCPUs (AMD EPYC).", "r²SCAN relaxation and search for lower states, in the DFT code, 2 runs (257 atoms): 220 to 322 s each on 32 vCPUs (AMD EPYC)."]}